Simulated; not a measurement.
{"material": "P6₃/mmc Ti₃AlC₂(0001) on P4₂/nmc ZrO₂(001)", "family": "metals on semiconductors and insulators", "design": {"substrate": "ZrO2 P4_2/nmc", "film": "Ti3AlC2", "fit": 1}, "method": "One abrupt interface between two stoichiometric slabs in vacuum, at 0 K, with the film strained to the substrate. Indices are on the axes of each space group's standard setting. Each crystal was relaxed beforehand in r²SCAN+rVV10 in VASP. The learned potential PET-MAD ranked its faces and endings, and with D3 chose the arrangement, and but for magnetic metals and some other magnets set the film's thinning and inner displacements and each slab's far face, which DFT holds as they are. r²SCAN+rVV10 in our DFT code (PAW, 480 eV, dipole correction) relaxed up to 6 Å on each side of the interface, and the same atoms of each slab alone, for up to three pairs of endings. The values are those of the pair with the highest work of separation less the cost of its two cuts, which is the potential's less what the bare slabs gain in DFT. Band edges are those of the unstrained bulk crystals in HSE06, plus any spin–orbit shift from r²SCAN in VASP, lined up by the atoms' potentials in each slab's middle, and followed to the interface along any field there.", "check_against_measurements": {"summary": "The barriers were compared with published measurements on 249 pairs, whatever face was measured and with a pair's two barriers related by its measured gap, and were 0.45 eV off for electrons and 0.53 for holes (root mean square), with the largest misses on wide gaps. Their differences between two substrates under one metal beat predicting none, though for electrons only narrowly without the gaps of over 5 eV, but those between two metals on one substrate didn't: they were 0.44 eV off against 0.38, though 70% of those measured at 0.2 eV or more had the right sign. The works were compared with those of 62 pairs, mostly from liquid drops on ceramics or glass and then raised by 28% (the median by which the solid metals' calculated surface energies exceed their liquids' measured surface tensions), and were 0.76 J/m² too high on average, most of all on nitrides, SiC and diamond, and their differences were worse than predicting none (1.04 against 0.54 J/m²). The dipole is unchecked. Where two metals' barriers were calculated to differ by 0.65 eV or more, the measured difference was typically a third of that, so a ranking of metals is the calculation's, and may not hold in real contacts. The 25 electron barriers that were calculated at 0.6 eV or less, with 1.5 eV or more for holes, were 0.5 eV too low on average. About a fifth of the library was added after this comparison: most of its magnets, ordered alloys and semimetals, every crystal of over 24 atoms, and those with Pr, Nd or a noble gas. Eleven electron barriers with those metals, seven of them Cr's, were then 0.77 eV off, or 0.43 without Cr on BN, which was 2.2 eV too low. Three more were stopped unfinished.", "properties": {"electron barrier": {"bar": "missed, with an error in a change of substrate of 0.63 eV, against a bar of 0.40 and 1.31 for predicting no change", "least_change_taken_as_resolved": "0.65 eV"}, "hole barrier": {"bar": "missed, with an error in a change of substrate of 0.80 eV, against a bar of 0.40 and 1.71 for predicting no change", "least_change_taken_as_resolved": "0.8 eV"}}, "failed": {"a barrier's change between two metals on one substrate": "an error of 0.44 eV, against a bar of 0.40 and 0.38 for predicting no change", "work of separation": "an error in a change of 1.04 J/m², against a bar of 0.45 and 0.54 for predicting no change"}}, "known_limit": "Against measurements of liquid metals on crystals with a gap, this method's works of separation did worse than predicting no change. They are those of ideal, clean faces, and can be many times the measured ones, above all on diamond, SiC and nitrides.", "warnings": ["Nothing tests how far the two crystals would react in time, or whether this interface could be grown. Other faces, endings or oxygen contents can give very different values."], "caution": "Some of these results are doubtful; see the notes after them.", "substrate": {"formula": "ZrO2", "space_group": "P4_2/nmc", "lattice_lengths_A": [3.596, 3.596, 5.201], "face": "(001)", "cells_in_the_ending": 1, "outer_planes_before_relaxing": "O, Zr at 1.0 Å, O at 2.1 Å, O at 2.6 Å", "on_the_relaxed_bare_face": "each element's outermost atom lies at a depth of 0.0 Å for O and 0.9 Å for Zr", "hse06_gap_eV": 5.69, "r2scan_rvv10_gap_without_spin_orbit_coupling_eV": 4.58, "spin_orbit_coupling_included": true, "bare_ionisation_energy_eV": 8.9, "bare_electron_affinity_eV": 3.21}, "film": {"formula": "Ti3AlC2", "space_group": "P6_3/mmc", "lattice_lengths_A": [3.067, 3.067, 18.604], "face": "(0001)", "cells_in_the_ending": 1, "outer_planes_before_relaxing": "Ti, C at 1.1 Å, Ti at 2.4 Å", "on_the_relaxed_bare_face": "each element's outermost atom lies at a depth of 0.0 Å for Ti, 1.1 Å for C and 7.1 Å for Al", "note": "The lattice lengths are the unstrained crystal's, and the bare levels the strained film's.", "bare_work_function_eV": 4.86}, "fit": "5 cells of Ti₃AlC₂(0001) on 3 of ZrO₂(001), with [1-100] along [110], in 38.8 Å² and 123 atoms; the film is strained by −0.5% and −4.3% in the plane and +1.5% along its normal", "values": {"electron_barrier_eV": 0.63, "hole_barrier_eV": 5.07, "work_of_separation_J_per_m2": 3.28, "shortest_distance_across_A": 2.07, "interface_dipole_eV": 1.03}, "standard_errors": {}, "definitions": {"electron_barrier_eV": "The substrate's conduction edge less the Fermi level.", "hole_barrier_eV": "The Fermi level less the substrate's valence edge.", "work_of_separation_J_per_m2": "The energy to part the interface into two relaxed slabs, with the film still strained.", "shortest_distance_across_A": "The shortest distance between an atom of the substrate and one of the film.", "interface_dipole_eV": "How far joining raises the film's levels against the substrate's, from where a common vacuum level puts them."}, "search": ["the learned potential PET-MAD, with D3's dispersion, relaxed 32 placings of 2 pairs of endings, and has a work of separation of 3.84 J/m² for this one", "ZrO₂ ends, before relaxing and in one cell of its face, in O, Zr at 1.0 Å, O at 2.1 Å, O at 2.6 Å", "Ti₃AlC₂ ends, before relaxing and in one cell of its face, in Ti, C at 1.1 Å, Ti at 2.4 Å"], "other_endings": [], "bonding": "shortest distance across 2.07 Å (Ti–O, the film's atom first); contacts within 1.17 times their covalent radii and 0.7 Å of both atoms' shortest: Ti–O 23.2 per nm² at 2.07–2.30 Å", "structure": {"cell_A": [[3.596, 3.596, 0.0], [-7.192, 3.596, 0.0], [0.0, 0.0, 50.4]], "symbols": "O Zr O O Zr O O Zr O O Zr O O Zr O O Zr O O Zr O O Zr O O Zr O O Zr O O Zr O O Zr O O Zr O O Zr O O Zr O O Zr O O Zr O O Zr O O Zr O O Zr O O Zr O Al Ti C Ti C Ti Al Ti C Ti C Ti Al Ti C Ti C Ti Al Ti C Ti C Ti Al Ti C Ti C Ti Al Ti C Ti C Ti Al Ti C Ti C Ti Al Ti C Ti C Ti Al Ti C Ti C Ti Al Ti C Ti C Ti", "substrate_atoms": 63, "positions_from_the_learned_potential_A": [[-1.82, 3.6, 7.35], [-1.81, 5.4, 8.29], [-3.61, 5.4, 9.23], [-1.81, 3.6, 9.96], [-3.61, 3.6, 10.93], [-3.6, 5.4, 11.94], [-1.8, 3.6, 12.54], [-1.8, 5.39, 13.55], [-3.6, 5.39, 14.59], [-1.8, 3.6, 15.11], [-3.6, 3.6, 16.15], [-3.6, 5.39, 17.19], [-1.8, 3.6, 17.71], [-1.8, 5.39, 18.75], [-3.6, 5.41, 19.88], [-1.8, 3.6, 20.24], [-3.58, 3.57, 21.31], [-3.62, 5.36, 22.5], [-1.79, 3.59, 22.7], [-1.89, 5.37, 23.8], [-2.02, 3.73, 25.26], [-5.41, 3.6, 7.35], [1.78, 1.8, 8.29], [-0.02, 1.81, 9.23], [-5.41, 3.6, 9.96], [3.58, 3.6, 10.93], [-0.01, 1.8, 11.94], [-5.4, 3.6, 12.54], [-5.39, 5.39, 13.55], [0.0, 1.8, 14.59], [-5.39, 3.6, 15.11], [0.0, 0.0, 16.15], [0.0, 1.8, 17.19], [-5.39, 3.6, 17.71], [-5.39, 5.39, 18.75], [0.0, 1.79, 19.86], [-5.39, 3.6, 20.29], [-0.0, 0.0, 21.32], [-0.0, 1.82, 22.43], [-5.45, 3.59, 22.81], [-5.41, 5.35, 23.81], [0.0, 1.74, 25.15], [1.78, 3.6, 7.35], [-1.81, 1.8, 8.29], [-3.61, 1.81, 9.23], [1.78, 3.6, 9.96], [-0.02, 3.6, 10.93], [-0.01, 5.4, 11.94], [1.8, 3.6, 12.54], [-1.8, 1.8, 13.55], [0.0, 5.39, 14.59], [1.8, 3.6, 15.11], [0.0, 3.6, 16.15], [0.0, 5.39, 17.19], [1.8, 3.6, 17.71], [-1.8, 1.8, 18.75], [-3.6, 1.81, 19.9], [1.79, 3.6, 20.31], [-0.02, 3.63, 21.32], [-3.6, 1.81, 22.56], [1.84, 3.6, 22.88], [-1.72, 1.86, 23.77], [0.74, 4.59, 25.31], [-2.13, 3.81, 43.05], [-0.91, 5.03, 40.79], [-2.59, 5.51, 39.68], [-2.11, 3.84, 38.38], [-0.9, 5.04, 37.08], [-2.57, 5.52, 35.97], [-2.08, 3.85, 33.67], [-2.57, 5.52, 31.38], [-0.9, 5.04, 30.28], [-2.12, 3.85, 28.98], [-2.6, 5.51, 27.63], [-0.88, 4.96, 26.6], [-4.28, 5.97, 43.05], [-6.67, 3.59, 40.79], [2.45, 4.07, 39.68], [-4.26, 5.99, 38.38], [-6.65, 3.6, 37.08], [2.46, 4.08, 35.97], [-4.24, 6.01, 33.67], [2.46, 4.08, 31.38], [-6.65, 3.59, 30.28], [-4.26, 5.98, 28.93], [2.47, 4.05, 27.67], [-6.66, 3.64, 26.47], [-5.0, 3.09, 43.05], [-3.79, 4.31, 40.79], [-5.46, 4.79, 39.68], [-4.98, 3.12, 38.38], [-3.78, 4.32, 37.08], [-5.45, 4.8, 35.97], [-4.96, 3.13, 33.67], [-5.45, 4.8, 31.38], [-3.78, 4.32, 30.28], [-4.99, 3.13, 28.93], [-5.46, 4.78, 27.62], [-3.72, 4.31, 26.44], [0.75, 4.53, 43.05], [-1.63, 2.15, 40.79], [-3.3, 2.63, 39.68], [0.77, 4.55, 38.38], [-1.62, 2.16, 37.08], [-3.29, 2.65, 35.97], [0.79, 4.57, 33.67], [-3.29, 2.65, 31.38], [-1.62, 2.16, 30.29], [0.78, 4.56, 29.0], [-3.32, 2.66, 27.69], [-1.66, 2.16, 26.63], [0.03, 1.65, 43.05], [1.24, 2.87, 40.79], [-0.43, 3.35, 39.68], [0.05, 1.68, 38.38], [1.26, 2.88, 37.08], [-0.41, 3.37, 35.97], [0.07, 1.69, 33.67], [-0.41, 3.37, 31.38], [1.26, 2.87, 30.28], [0.07, 1.66, 28.98], [-0.42, 3.35, 27.75], [1.18, 2.91, 26.58]], "relaxed_positions_A": [[-1.82, 3.6, 7.35], [-1.81, 5.4, 8.29], [-3.61, 5.4, 9.23], [-1.81, 3.6, 9.96], [-3.61, 3.6, 10.93], [-3.6, 5.4, 11.94], [-1.8, 3.6, 12.54], [-1.8, 5.39, 13.55], [-3.6, 5.39, 14.59], [-1.8, 3.6, 15.11], [-3.6, 3.6, 16.15], [-3.6, 5.39, 17.19], [-1.8, 3.6, 17.71], [-1.8, 5.39, 18.75], [-3.59, 5.38, 19.79], [-1.79, 3.56, 20.26], [-3.58, 3.49, 21.32], [-3.69, 5.29, 22.38], [-1.8, 3.57, 22.76], [-2.1, 5.29, 23.86], [-1.96, 3.82, 25.38], [-5.41, 3.6, 7.35], [1.78, 1.8, 8.29], [-0.02, 1.81, 9.23], [-5.41, 3.6, 9.96], [3.58, 3.6, 10.93], [-0.01, 1.8, 11.94], [-5.4, 3.6, 12.54], [-5.39, 5.39, 13.55], [0.0, 1.8, 14.59], [-5.39, 3.6, 15.11], [0.0, 0.0, 16.15], [0.0, 1.8, 17.19], [-5.39, 3.6, 17.71], [-5.39, 5.39, 18.75], [-0.0, 1.74, 19.79], [-5.39, 3.55, 20.31], [-0.0, -0.04, 21.35], [-0.02, 1.79, 22.38], [-5.56, 3.51, 22.9], [-5.35, 5.29, 23.92], [0.01, 1.79, 25.18], [1.78, 3.6, 7.35], [-1.81, 1.8, 8.29], [-3.61, 1.81, 9.23], [1.78, 3.6, 9.96], [-0.02, 3.6, 10.93], [-0.01, 5.4, 11.94], [1.8, 3.6, 12.54], [-1.8, 1.8, 13.55], [0.0, 5.39, 14.59], [1.8, 3.6, 15.11], [0.0, 3.6, 16.15], [0.0, 5.39, 17.19], [1.8, 3.6, 17.71], [-1.8, 1.8, 18.75], [-3.6, 1.78, 19.82], [1.78, 3.56, 20.32], [-0.01, 3.58, 21.36], [-3.56, 1.76, 22.47], [1.85, 3.56, 22.96], [-1.71, 1.8, 23.82], [0.77, 4.69, 25.36], [-2.12, 3.91, 43.11], [-0.91, 5.12, 40.84], [-2.58, 5.61, 39.73], [-2.1, 3.93, 38.43], [-0.89, 5.13, 37.13], [-2.57, 5.62, 36.02], [-2.08, 3.95, 33.72], [-2.57, 5.62, 31.43], [-0.9, 5.14, 30.33], [-2.11, 3.95, 29.04], [-2.59, 5.62, 27.69], [-0.87, 5.06, 26.66], [-4.28, 6.06, 43.11], [-6.66, 3.69, 40.84], [2.45, 4.17, 39.73], [-4.26, 6.09, 38.43], [-6.65, 3.7, 37.13], [2.47, 4.18, 36.02], [-4.24, 6.11, 33.72], [2.47, 4.18, 31.43], [-6.64, 3.69, 30.33], [-4.25, 6.08, 29.0], [2.46, 4.15, 27.73], [-6.67, 3.74, 26.57], [-5.0, 3.19, 43.11], [-3.78, 4.41, 40.84], [-5.46, 4.89, 39.73], [-4.98, 3.21, 38.43], [-3.77, 4.42, 37.13], [-5.44, 4.9, 36.02], [-4.96, 3.23, 33.72], [-5.44, 4.9, 31.43], [-3.77, 4.42, 30.32], [-4.97, 3.23, 28.99], [-5.46, 4.88, 27.7], [-3.72, 4.45, 26.51], [0.76, 4.63, 43.11], [-1.63, 2.25, 40.84], [-3.3, 2.73, 39.73], [0.78, 4.65, 38.43], [-1.61, 2.26, 37.13], [-3.29, 2.74, 36.02], [0.8, 4.67, 33.72], [-3.28, 2.74, 31.43], [-1.61, 2.26, 30.34], [0.79, 4.65, 29.06], [-3.3, 2.76, 27.74], [-1.65, 2.26, 26.7], [0.04, 1.75, 43.11], [1.25, 2.97, 40.84], [-0.42, 3.45, 39.73], [0.06, 1.78, 38.43], [1.26, 2.98, 37.13], [-0.41, 3.46, 36.02], [0.08, 1.79, 33.72], [-0.41, 3.46, 31.43], [1.27, 2.98, 30.33], [0.07, 1.77, 29.04], [-0.41, 3.46, 27.8], [1.19, 2.98, 26.64]], "largest_force_eV_per_A": 0.065}, "notes_on_the_results": {"warnings": ["The joined cell has rearranged, moving an atom of O in ZrO₂ by 2.3 Å, and another search could end elsewhere.", "The crystals have begun to react or mix, and the values include that. These atoms have lost at least half of their shortest bonds to their own crystal, and are bonded to the other: 1 O of ZrO₂ (from Zr to Ti)."]}, "run_times": ["structure search with the learned potential PET-MAD and D3 (123 atoms): 335 s on 16 vCPUs (AMD EPYC).", "r²SCAN+rVV10 potentials and edges of a bulk crystal in our DFT code (6 atoms): 4 s on 16 vCPUs (AMD EPYC).", "HSE06 band edges of a bulk crystal in our DFT code (6 atoms): 6 s on 16 vCPUs (AMD EPYC).", "r²SCAN+rVV10 relaxation of a slab in our DFT code, 3 runs (60 to 123 atoms): 48 to 402 s each on 16 vCPUs (AMD EPYC).", "r²SCAN+rVV10 single point of a slab in our DFT code, 3 runs (60 to 123 atoms): 72 to 207 s each on 16 vCPUs (AMD EPYC, Intel Xeon)."]}